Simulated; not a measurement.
{"series": "Local modes of v_W–H_i in bulk 2H-WS₂, by charge", "what_changes": "the charge", "about": "These values are gathered from the members' own records, and the series may have further members that aren't given here. A pair of members is compared in the methods that have both. The methods disagree on it if two put it in opposite orders, each by more than any stated margin, and it's otherwise too close to tell if one is within that margin. Signs are counted likewise. A percentage is null where the mean size is within the margin. Agreement between methods doesn't show that they're right.", "quantities": [{"quantity": "the harmonic wavenumber of the highest local vibrational mode of the defect's light atoms and their neighbours, in cm⁻¹", "methods_and_checks": ["Plane-wave PAW DFT in VASP, by finite displacements, in cells of 64 to 224 sites. Each method relaxes the defect itself, on one fixed lattice. A mode counts as local only outside the host's phonon bands, so a defect with none may still vibrate faster than one whose mode lies in a gap between them. Another method's value is for the mode that is highest in r²SCAN, though it may not be that method's own highest. It's r²SCAN's value times their ratio, which may be from a smaller cell or fewer k-points. A small v is a vacancy. For modes of H, r²SCAN passed a check against 43 measured lines, mostly stretches, in Si, Ge, III–V and II–VI compounds and oxides. Taking the anharmonic fundamental where one is given, it was 3.3% off on average and 12% at worst, and its changes between defects in one host were 15% off, with the right sign in all 61 that were over 3%. Ten of those stretches have only a harmonic value, which was 5% too high on average. With the same anharmonic shifts, HSE06 was about 4% off (mostly too high), PBEsol 6% (mostly too low) and RPBE 3%."], "members": [{"member": "-2", "note": "In r²SCAN it lies 471% above the host's phonon bands. The light atom with the largest share is H (97%), which is nearest to S at 1.35 Å.", "r²SCAN": 2564.0, "HSE06": 2603.0, "PBEsol": 2396.0, "RPBE": 2488.0}, {"member": "-1", "note": "In r²SCAN it lies 472% above the host's phonon bands. The light atom with the largest share is H (97%), which is nearest to S at 1.35 Å. Its spin is undecided.", "r²SCAN": 2568.0, "HSE06": 2605.0, "PBEsol": 2404.0, "RPBE": 2495.0}, {"member": "0", "note": "In r²SCAN it lies 473% above the host's phonon bands. The light atom with the largest share is H (97%), which is nearest to S at 1.35 Å.", "r²SCAN": 2574.0, "HSE06": 2612.0, "PBEsol": 2411.0, "RPBE": 2502.0}], "agreement": {"margin": 10.0, "all methods": {"on_each_member's_sign": {"agree": 3, "disagree": 0}, "on_each_pair's_order": {"agree": 0, "disagree": 0, "too_close_to_tell": 3}}, "HSE06 against r²SCAN": {"on_each_member's_sign": {"agree": 3, "disagree": 0}, "on_each_pair's_order": {"agree": 0, "disagree": 0, "too_close_to_tell": 3}, "mean_difference": 38.0, "mean_absolute_difference_as_percent_of_the_mean_size": 1.5, "mean_absolute_difference_in_changes_between_members_as_percent_of_their_mean_size": null}, "PBEsol against r²SCAN": {"on_each_member's_sign": {"agree": 3, "disagree": 0}, "on_each_pair's_order": {"agree": 0, "disagree": 0, "too_close_to_tell": 3}, "mean_difference": -165.0, "mean_absolute_difference_as_percent_of_the_mean_size": 6.4, "mean_absolute_difference_in_changes_between_members_as_percent_of_their_mean_size": null}, "RPBE against r²SCAN": {"on_each_member's_sign": {"agree": 3, "disagree": 0}, "on_each_pair's_order": {"agree": 0, "disagree": 0, "too_close_to_tell": 3}, "mean_difference": -73.7, "mean_absolute_difference_as_percent_of_the_mean_size": 2.9, "mean_absolute_difference_in_changes_between_members_as_percent_of_their_mean_size": null}}}]}